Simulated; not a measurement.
{"material": "P-3m1 La₂O₂Se(0001) on I4₁/a SrWO₄(101)", "family": "junctions of semiconductors and insulators", "design": {"substrate": "SrWO4", "film": "La2O2Se", "fit": 1}, "method": "One abrupt interface between two stoichiometric slabs in vacuum, at 0 K, with the film strained to the substrate. Indices are on the axes of each space group's standard setting. Each crystal was relaxed beforehand in r²SCAN+rVV10 in VASP. The learned potential PET-MAD ranked its faces and endings, and with D3 chose the arrangement, and but for magnetic metals and some other magnets set the film's thinning and inner displacements and each slab's far face, which DFT holds as they are. r²SCAN+rVV10 in our DFT code (PAW, 480 eV, dipole correction) relaxed up to 6 Å on each side of the interface, and the same atoms of each slab alone, for up to three pairs of endings. The values are those of the pair with the highest work of separation less the cost of its two cuts, which is the potential's less what the bare slabs gain in DFT. Band edges are those of the unstrained bulk crystals in HSE06, plus any spin–orbit shift from r²SCAN in VASP, lined up by the atoms' potentials in each slab's middle, and followed to the interface along any field there.", "check_against_measurements": {"summary": "The valence offsets were compared with published measurements on 103 pairs, whatever face was measured, and the conduction offsets on 40, many of them derived from measured gaps. They were 0.91 and 0.93 eV off (root mean square). Half of the valence offsets were within 0.38 eV, but 19 missed by over 1 eV, and the worst by 3.9 eV. Sorted afterwards, those with a face that is said to be made neutral by a partly filled plane, or with a warning of a field, did no better than predicting no change, and those with a gap of over 6 eV were about 1.2 eV off. The work and the dipole are unchecked. About a fifth of the library was added after this comparison: most of its magnets, ordered alloys and semimetals, every crystal of over 24 atoms, and those with Pr, Nd or a noble gas.", "properties": {"valence offset": {"bar": "missed, with a mean error in a change of 0.92 eV, against a bar of 0.35 and 1.76 for predicting no change", "least_change_taken_as_resolved": "0.95 eV"}, "conduction offset": {"bar": "missed, with a mean error in a change of 0.70 eV, against a bar of 0.35 and 1.42 for predicting no change", "least_change_taken_as_resolved": "0.95 eV"}}}, "known_limit": "Our DFT code often warns that a k-mesh, which is shifted off Γ, lacks the crystal's symmetry. For 107 bulk crystals with that warning, the HSE06 gaps were within 0.1 eV of VASP's. Its effect on the slabs is untested.", "warnings": ["Nothing tests how far the two crystals would react in time, or whether this interface could be grown. Other faces, endings or oxygen contents can give very different values."], "substrate": {"formula": "SrWO4", "space_group": "I4_1/a", "lattice_lengths_A": [5.406, 5.406, 11.843], "face": "(101)", "cells_in_the_ending": 1, "outer_planes_before_relaxing": "SrO, O at 0.5 Å, O at 0.9 Å, WO at 1.4 Å", "on_the_relaxed_bare_face": "each element's outermost atom lies at a depth of 0.0 Å for O, 0.3 Å for Sr and 1.2 Å for W", "hse06_gap_eV": 5.95, "r2scan_rvv10_gap_without_spin_orbit_coupling_eV": 4.91, "spin_orbit_coupling_included": true, "bare_ionisation_energy_eV": 6.68, "bare_electron_affinity_eV": 0.73}, "film": {"formula": "La2O2Se", "space_group": "P-3m1", "lattice_lengths_A": [4.074, 4.074, 7.153], "face": "(0001)", "cells_in_the_ending": 1, "outer_planes_before_relaxing": "O, La at 0.6 Å, Se at 2.7 Å", "on_the_relaxed_bare_face": "each element's outermost atom lies at a depth of 0.0 Å for O, 0.6 Å for La and 2.6 Å for Se", "note": "The lattice lengths are the unstrained crystal's, and the bare levels the strained film's.", "hse06_gap_eV": 3.26, "r2scan_rvv10_gap_without_spin_orbit_coupling_eV": 2.71, "spin_orbit_coupling_included": true, "bare_ionisation_energy_eV": 4.83, "bare_electron_affinity_eV": 1.57}, "fit": "5 cells of La₂O₂Se(0001) on 2 of SrWO₄(101), with [1-100] along [11-1], in 70.4 Å² and 171 atoms; the film is strained by +2.2% and −4.2% in the plane and +1.0% along its normal", "values": {"valence_offset_eV": 2.8, "conduction_offset_eV": 0.12, "work_of_separation_J_per_m2": 0.68, "shortest_distance_across_A": 2.43, "interface_dipole_eV": 0.96, "alignment": "between types I and II, as the two conduction edges are nearly level"}, "standard_errors": {}, "definitions": {"valence_offset_eV": "The film's valence edge less the substrate's.", "conduction_offset_eV": "The film's conduction edge less the substrate's.", "work_of_separation_J_per_m2": "The energy to part the interface into two relaxed slabs, with the film still strained.", "shortest_distance_across_A": "The shortest distance between an atom of the substrate and one of the film.", "interface_dipole_eV": "How far joining raises the film's levels against the substrate's, from where a common vacuum level puts them."}, "search": ["the learned potential PET-MAD, with D3's dispersion, relaxed 32 placings, and has a work of separation of 0.77 J/m² for this one", "SrWO₄ ends, before relaxing and in one cell of its face, in SrO, O at 0.5 Å, O at 0.9 Å, WO at 1.4 Å", "La₂O₂Se ends, before relaxing and in one cell of its face, in O, La at 0.6 Å, Se at 2.7 Å"], "other_endings": [], "bonding": "shortest distance across 2.43 Å (O–Sr, the film's atom first); contacts within 1.17 times their covalent radii and 0.7 Å of both atoms' shortest: O–Sr 2.8 per nm² at 2.43–2.47 Å, La–O 4.3 per nm² at 2.63–2.73 Å", "structure": {"cell_A": [[-2.703, 6.509, 0.0], [-8.109, -6.509, 0.0], [0.0, 0.0, 53.76]], "symbols": "Sr O O O W O O W O O O Sr Sr O O O W O O W O O O Sr Sr O O O W O O W O O O Sr Sr O O O W O O W O O O Sr Sr O O O W O O W O O O Sr Sr O O O W O O W O O O Sr Sr O O O W O O W O O O Sr Sr O O O W O O W O O O Sr O La Se La O O La Se La O O La Se La O O La Se La O O La Se La O O La Se La O O La Se La O O La Se La O O La Se La O O La Se La O O La Se La O O La Se La O O La Se La O O La Se La O O La Se La O", "substrate_atoms": 96, "positions_from_the_learned_potential_A": [[-2.64, 1.38, 6.99], [-6.47, -0.52, 6.71], [-2.05, 3.72, 7.11], [-7.4, -3.79, 7.63], [-2.7, 5.18, 7.87], [-9.43, -0.22, 8.19], [-1.26, 1.23, 8.98], [-8.1, -4.05, 9.23], [-6.23, -1.71, 9.43], [-8.89, -2.62, 9.96], [-4.09, 1.89, 10.31], [-8.11, -0.26, 10.43], [-2.7, 3.59, 11.66], [-1.27, 1.47, 11.77], [-10.04, -0.53, 12.14], [-7.33, -1.43, 12.55], [-8.11, -5.61, 12.89], [-4.13, 2.12, 13.19], [-9.38, -3.02, 13.82], [-8.11, -1.8, 14.12], [-0.78, 0.53, 14.46], [-8.89, -0.37, 14.87], [-6.84, -2.37, 15.24], [-2.7, 2.02, 15.35], [-2.7, 5.83, 16.58], [-9.38, -2.79, 16.69], [-4.63, 1.71, 17.06], [-1.93, 0.82, 17.47], [-8.11, -3.37, 17.81], [-6.84, -2.15, 18.1], [-9.38, -0.77, 18.74], [-2.7, 0.45, 19.04], [-8.89, -3.74, 19.38], [-3.48, 1.88, 19.78], [-6.84, -0.13, 20.15], [-2.71, 4.25, 20.23], [-8.09, -4.89, 21.47], [-9.52, -0.58, 21.61], [-7.3, -2.5, 22.0], [-1.87, 3.03, 22.42], [-8.18, -1.1, 22.67], [-1.47, 0.16, 22.94], [-4.1, 1.6, 23.69], [-2.75, 2.74, 23.95], [-8.8, -1.41, 24.28], [-3.39, 4.24, 24.61], [-1.72, 2.05, 25.23], [-5.36, -0.35, 24.72], [-8.05, 1.38, 6.99], [-1.06, -0.52, 6.71], [-4.75, -2.79, 7.11], [-4.7, 2.72, 7.63], [-5.41, -1.33, 7.87], [-4.02, -0.22, 8.19], [-6.67, 1.23, 8.98], [-5.39, 2.46, 9.23], [-3.53, 4.8, 9.43], [-3.49, -2.62, 9.96], [-6.79, -4.62, 10.31], [-2.7, -0.26, 10.43], [-5.41, -2.92, 11.66], [-6.68, 1.47, 11.77], [-4.63, -0.53, 12.14], [-1.93, -1.43, 12.55], [-5.41, 0.9, 12.89], [-6.84, -4.39, 13.19], [-3.98, -3.02, 13.82], [-2.7, -1.8, 14.12], [-6.18, 0.53, 14.46], [-3.48, -0.37, 14.87], [-4.13, 4.14, 15.24], [-8.11, 2.02, 15.35], [-5.41, -0.67, 16.58], [-3.98, -2.79, 16.69], [-7.33, -4.8, 17.06], [-7.33, 0.82, 17.47], [-5.41, 3.14, 17.81], [-4.13, 4.36, 18.1], [-3.98, -0.77, 18.74], [-8.11, 0.45, 19.04], [-6.18, 2.77, 19.38], [-6.18, -4.63, 19.78], [-1.47, -0.13, 20.18], [-5.4, -2.25, 20.28], [-5.4, 1.59, 21.46], [-4.09, -0.64, 21.86], [-4.59, 3.95, 21.97], [-4.51, -3.46, 22.69], [-2.65, -1.17, 22.79], [-6.97, 0.21, 22.91], [-6.68, -5.08, 23.75], [-5.25, -4.1, 24.19], [-3.2, -1.44, 24.46], [-5.93, -2.74, 25.11], [-6.76, 1.63, 25.28], [-0.15, 0.04, 24.98], [-6.69, -2.78, 47.05], [-5.25, -1.04, 46.49], [-7.58, -0.6, 44.4], [-6.66, -2.75, 42.31], [-5.19, -0.99, 41.67], [-6.69, -2.77, 39.89], [-5.22, -1.01, 39.25], [-7.56, -0.58, 37.16], [-6.66, -2.75, 35.08], [-5.19, -0.99, 34.44], [-6.69, -2.77, 32.66], [-5.2, -1.01, 32.01], [-7.44, -0.56, 29.99], [-6.67, -2.71, 27.68], [-5.22, -0.77, 27.13], [-2.91, -1.48, 47.05], [-1.46, 0.26, 46.49], [-3.8, 0.7, 44.4], [-2.88, -1.45, 42.31], [-1.41, 0.31, 41.67], [-2.91, -1.47, 39.89], [-1.43, 0.29, 39.25], [-3.78, 0.72, 37.16], [-2.88, -1.45, 35.08], [-1.41, 0.31, 34.44], [-2.91, -1.47, 32.66], [-1.44, 0.29, 32.0], [-3.73, 0.72, 29.89], [-2.8, -1.46, 27.74], [-1.2, 0.1, 27.24], [-6.15, 1.13, 47.05], [-4.71, 2.86, 46.49], [-4.34, -3.2, 44.4], [-6.12, 1.15, 42.31], [-4.65, 2.91, 41.67], [-6.15, 1.13, 39.89], [-4.68, 2.89, 39.25], [-4.32, -3.18, 37.16], [-6.12, 1.15, 35.08], [-4.65, 2.91, 34.44], [-6.15, 1.13, 32.66], [-4.68, 2.88, 32.01], [-4.34, -3.12, 29.89], [-6.17, 1.29, 27.82], [-4.59, 2.93, 27.33], [-9.94, -0.17, 47.05], [-8.49, 1.56, 46.49], [-8.12, -4.5, 44.4], [-9.91, -0.15, 42.31], [-8.43, 1.61, 41.67], [-9.93, -0.17, 39.89], [-8.46, 1.59, 39.25], [-8.1, -4.49, 37.16], [-9.91, -0.15, 35.08], [-8.43, 1.61, 34.44], [-9.93, -0.17, 32.66], [-8.46, 1.6, 32.02], [-8.11, -4.42, 29.97], [-9.8, -0.17, 28.2], [-8.64, 1.61, 27.37], [-2.37, 2.43, 47.05], [-9.03, -2.35, 46.49], [-3.25, 4.61, 44.4], [-2.34, 2.45, 42.31], [-8.97, -2.3, 41.67], [-2.36, 2.44, 39.89], [-9.0, -2.31, 39.25], [-3.24, 4.63, 37.16], [-2.34, 2.45, 35.08], [-8.97, -2.3, 34.44], [-2.36, 2.44, 32.66], [-9.0, -2.31, 32.02], [-3.27, 4.58, 29.99], [-2.28, 2.47, 27.72], [-8.97, -2.26, 27.41]], "relaxed_positions_A": [[-2.64, 1.38, 6.99], [-6.47, -0.52, 6.71], [-2.05, 3.72, 7.11], [-7.4, -3.79, 7.63], [-2.7, 5.18, 7.87], [-9.43, -0.22, 8.19], [-1.26, 1.23, 8.98], [-8.1, -4.05, 9.23], [-6.23, -1.71, 9.43], [-8.89, -2.62, 9.96], [-4.09, 1.89, 10.31], [-8.11, -0.26, 10.43], [-2.7, 3.59, 11.66], [-1.27, 1.47, 11.77], [-10.04, -0.53, 12.14], [-7.33, -1.43, 12.55], [-8.11, -5.61, 12.89], [-4.13, 2.12, 13.19], [-9.38, -3.02, 13.82], [-8.11, -1.8, 14.12], [-0.78, 0.53, 14.46], [-8.89, -0.37, 14.87], [-6.84, -2.37, 15.24], [-2.7, 2.02, 15.35], [-2.7, 5.83, 16.58], [-9.38, -2.79, 16.69], [-4.63, 1.71, 17.06], [-1.93, 0.82, 17.47], [-8.11, -3.37, 17.81], [-6.84, -2.15, 18.1], [-9.38, -0.77, 18.74], [-2.7, 0.45, 19.04], [-8.89, -3.74, 19.38], [-3.48, 1.88, 19.78], [-6.84, -0.14, 20.14], [-2.71, 4.25, 20.25], [-8.09, -4.9, 21.49], [-9.49, -0.56, 21.57], [-7.31, -2.52, 21.98], [-1.87, 3.04, 22.39], [-8.18, -1.1, 22.66], [-1.47, 0.16, 22.95], [-4.09, 1.61, 23.68], [-2.77, 2.78, 23.92], [-8.83, -1.43, 24.25], [-3.43, 4.29, 24.53], [-1.73, 2.12, 25.22], [-5.36, -0.32, 24.74], [-8.05, 1.38, 6.99], [-1.06, -0.52, 6.71], [-4.75, -2.79, 7.11], [-4.7, 2.72, 7.63], [-5.41, -1.33, 7.87], [-4.02, -0.22, 8.19], [-6.67, 1.23, 8.98], [-5.39, 2.46, 9.23], [-3.53, 4.8, 9.43], [-3.49, -2.62, 9.96], [-6.79, -4.62, 10.31], [-2.7, -0.26, 10.43], [-5.41, -2.92, 11.66], [-6.68, 1.47, 11.77], [-4.63, -0.53, 12.14], [-1.93, -1.43, 12.55], [-5.41, 0.9, 12.89], [-6.84, -4.39, 13.19], [-3.98, -3.02, 13.82], [-2.7, -1.8, 14.12], [-6.18, 0.53, 14.46], [-3.48, -0.37, 14.87], [-4.13, 4.14, 15.24], [-8.11, 2.02, 15.35], [-5.41, -0.67, 16.58], [-3.98, -2.79, 16.69], [-7.33, -4.8, 17.06], [-7.33, 0.82, 17.47], [-5.41, 3.14, 17.81], [-4.13, 4.36, 18.1], [-3.98, -0.77, 18.74], [-8.11, 0.45, 19.04], [-6.18, 2.77, 19.38], [-6.18, -4.63, 19.78], [-1.46, -0.14, 20.16], [-5.39, -2.26, 20.33], [-5.4, 1.58, 21.49], [-4.06, -0.63, 21.84], [-4.59, 3.95, 21.95], [-4.52, -3.47, 22.66], [-2.64, -1.17, 22.8], [-6.94, 0.18, 22.91], [-6.67, -5.09, 23.74], [-5.26, -4.07, 24.18], [-3.25, -1.45, 24.44], [-5.96, -2.71, 25.08], [-6.77, 1.66, 25.26], [-0.15, 0.08, 25.01], [-6.7, -2.75, 47.07], [-5.26, -1.01, 46.5], [-7.59, -0.57, 44.41], [-6.68, -2.72, 42.32], [-5.2, -0.96, 41.68], [-6.7, -2.74, 39.9], [-5.23, -0.98, 39.26], [-7.58, -0.55, 37.18], [-6.68, -2.72, 35.09], [-5.2, -0.96, 34.45], [-6.7, -2.74, 32.67], [-5.21, -0.98, 32.03], [-7.46, -0.53, 30.0], [-6.68, -2.67, 27.71], [-5.21, -0.74, 27.14], [-2.92, -1.45, 47.07], [-1.48, 0.29, 46.5], [-3.81, 0.74, 44.41], [-2.89, -1.42, 42.32], [-1.42, 0.34, 41.68], [-2.92, -1.44, 39.9], [-1.45, 0.32, 39.26], [-3.79, 0.75, 37.18], [-2.89, -1.42, 35.09], [-1.42, 0.34, 34.45], [-2.92, -1.44, 32.67], [-1.45, 0.32, 32.02], [-3.75, 0.76, 29.89], [-2.81, -1.41, 27.78], [-1.22, 0.16, 27.24], [-6.16, 1.16, 47.07], [-4.72, 2.89, 46.5], [-4.35, -3.17, 44.41], [-6.14, 1.18, 42.32], [-4.66, 2.94, 41.68], [-6.16, 1.16, 39.9], [-4.69, 2.92, 39.26], [-4.33, -3.15, 37.18], [-6.14, 1.18, 35.09], [-4.66, 2.94, 34.45], [-6.16, 1.16, 32.67], [-4.69, 2.91, 32.03], [-4.35, -3.09, 29.9], [-6.16, 1.32, 27.85], [-4.6, 2.97, 27.33], [-9.95, -0.14, 47.07], [-8.5, 1.59, 46.5], [-8.13, -4.47, 44.41], [-9.92, -0.12, 42.32], [-8.45, 1.64, 41.68], [-9.95, -0.14, 39.9], [-8.47, 1.62, 39.26], [-8.12, -4.46, 37.18], [-9.92, -0.12, 35.09], [-8.45, 1.64, 34.45], [-9.95, -0.14, 32.67], [-8.47, 1.64, 32.04], [-8.12, -4.38, 29.97], [-9.82, -0.12, 28.23], [-8.67, 1.64, 27.33], [-2.38, 2.46, 47.07], [-9.04, -2.31, 46.5], [-3.27, 4.64, 44.41], [-2.35, 2.49, 42.32], [-8.99, -2.27, 41.68], [-2.38, 2.47, 39.9], [-9.01, -2.28, 39.26], [-3.25, 4.66, 37.18], [-2.35, 2.49, 35.09], [-8.99, -2.27, 34.45], [-2.38, 2.47, 32.67], [-9.01, -2.28, 32.04], [-3.28, 4.61, 30.0], [-2.29, 2.52, 27.75], [-8.99, -2.2, 27.41]], "largest_force_eV_per_A": 0.043}, "run_times": ["structure search with the learned potential PET-MAD and D3 (171 atoms): 477 s on 16 vCPUs (AMD EPYC).", "r²SCAN+rVV10 potentials and edges of a bulk crystal in our DFT code, 2 runs (5 to 12 atoms): 5 to 6 s each on 16 vCPUs (AMD EPYC).", "HSE06 band edges of a bulk crystal in our DFT code, 2 runs (5 to 12 atoms): 7 to 15 s each on 16 vCPUs (AMD EPYC, Intel Xeon).", "r²SCAN+rVV10 relaxation of a slab in our DFT code, 3 runs (75 to 171 atoms): 105 to 836 s each on 16 vCPUs (Intel Xeon).", "r²SCAN+rVV10 single point of a slab in our DFT code, 3 runs (75 to 171 atoms): 45 to 181 s each on 16 vCPUs (Intel Xeon)."]}